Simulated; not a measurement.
{"formula": "Y4MgRh3O12", "space_group": "P-1", "property": "orbital make-up of the electronic states", "method": {"name": "r²SCAN, with Löwdin's projections of the states", "program": "our DFT code", "known_error": "In our tests on 61 crystals, our DFT code and VASP agreed within 0.05 eV on a centre and 1 point on a share nine times in ten, but another choice of orbitals often changes a share by 10 to 60% of itself, and typically moves a centre by 0.1 eV, or by 0.3 for an early metal's d and 0.7 for a metal's p."}, "notes": ["Our DFT code projects the states on free atoms' orbitals, made orthogonal by Löwdin's method, and our own script averages over energy, so counts and shares are approximate.", "A shell's centre is the mean energy of the middle 80% of its filled states, over all its element's atoms, and its marks are the means around their 10% and 90% points. Its count includes its share of the bonds, so a formally empty shell has one too.", "What a shell has below the lowest energy that is counted, as in the 2s bands of N, O and F, is left out, so its count can be short.", "Energies are from the Fermi level, and states are counted down to −12 eV. A shell may have gaps between its marks, so its centre is a mean and needn't be a level. Weight in a distant band can pull a mark far out, and the centre too.", "Densities of states are of both spins, and are converged to about 5%, except beside narrow peaks and in dips. Those at the Fermi level are averaged over about 0.1 eV, so beside a steep edge they take in its tail.", "The rest of the states lies in shells that aren't named, such as most elements' outer s, or in no orbital, as between the atoms. Most metals' empty p shells aren't projected on, so their neighbours' counts and shares take in part of that weight.", "The d shell of Y is wide enough to take in part of the neighbours' states, so its weight in the filled states and at the Fermi level can be too high.", "The remaining notes are on the crystal's structure and ground state.", "Without a U, r²SCAN can turn an insulating oxide or halide with moments into a metal.", "r²SCAN can give a metal moments that are too large, or that the real one lacks, and can choose the wrong order."], "caution": "The crystal's structure or ground state is in some doubt; see the notes after the results.", "values": {"filled_shells": {"Y 4d": {"electrons_per_atom": 1.2, "centre_eV": -4.06, "lower_mark_eV": -5.9, "upper_mark_eV": -1.6}, "Rh 4d": {"electrons_per_atom": 7.2, "centre_eV": -2.81, "lower_mark_eV": -6.0, "upper_mark_eV": -0.3}, "O 2p": {"electrons_per_atom": 5.0, "centre_eV": -3.62, "lower_mark_eV": -5.9, "upper_mark_eV": -1.3}}, "states_at_the_fermi_level_per_eV_per_atom": 0.35, "mean_states_per_eV_per_atom_in_ranges_from_the_fermi_level": {"−1.5 to 0 eV": 0.56, "−0.3 to 0 eV": 0.66, "0 to 0.3 eV": 0.17, "0 to 1.5 eV": 0.055}, "shares_at_the_fermi_level_percent": {"Rh 4d": 58, "O 2p": 37, "Y 4d": 2, "the rest": 2}, "states_at_the_fermi_level_per_eV_per_atom_of_its_element": {"Y 4d": 0.04, "Rh 4d": 1.35, "O 2p": 0.22}}, "structure": {"cell": {"a": 5.251, "b": 5.691, "c": 7.605, "alpha": 89.88, "beta": 90.47, "gamma": 90.66}, "sites": [["Y", "2i", 0.0276, 0.4202, 0.7599], ["Y", "2i", 0.4787, 0.9255, 0.7589], ["Mg", "1a", 0, 0, 0], ["Rh", "1b", 0, 0, 0.5], ["Rh", "1e", 0.5, 0.5, 0], ["Rh", "1h", 0.5, 0.5, 0.5], ["O", "2i", 0.1202, 0.9537, 0.2523], ["O", "2i", 0.1854, 0.6914, 0.9473], ["O", "2i", 0.1871, 0.6953, 0.5679], ["O", "2i", 0.3156, 0.1942, 0.5639], ["O", "2i", 0.3182, 0.1922, 0.9441], ["O", "2i", 0.3741, 0.4518, 0.2494]], "relaxed_in": "r²SCAN", "starting_structure": "a guess, made by putting other elements into another crystal's structure, and relaxing or resizing it with learned potentials"}, "ground_state": {"method": "r²SCAN", "program": "our DFT code", "energy_above_hull_meV_per_atom": 10, "magnetic_order": "ferromagnetic", "kind_of_order_is_decided_in_this_method": false}, "notes_on_the_results": {"notes": ["Within 1.5 eV of the Fermi level the density of states, per eV and atom and averaged over about 0.1 eV, is highest (0.90) at −0.35 eV. It stays above half of that from −1.08 to −0.08 eV. Unaveraged, it is under 0.002, as in a gap or a very light band, from about +0.27 to +1.17 eV.", "The remaining notes are on the crystal's structure and ground state.", "The magnetic order is undecided, since the lowest states are too close to rank with confidence.", "The ground state's Fermi level lies about 0.2 eV below a gap of about 0.9 eV, with 1 hole between them for every 20 atoms."]}, "run_times": {"this_property": ["Our DFT code, r²SCAN single point with density of states (20 atoms, 210 k-points, 1,404-point k-mesh for the density of states, spin-polarised): 3.5 min on 16 vCPUs (AMD EPYC)."]}}